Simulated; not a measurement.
{"material": "R-3m NaYS₂(0001) on P-3m1 SrMg₂Bi₂(0001)", "family": "junctions of semiconductors and insulators", "design": {"substrate": "SrMg2Bi2", "film": "NaYS2", "fit": 1}, "method": "One abrupt interface between two stoichiometric slabs in vacuum, at 0 K, with the film strained to the substrate. Indices are on the axes of each space group's standard setting. Each crystal was relaxed beforehand in r²SCAN+rVV10 in VASP. The learned potential PET-MAD ranked its faces and endings, and with D3 chose the arrangement, and but for magnetic metals and some other magnets set the film's thinning and inner displacements and each slab's far face, which DFT holds as they are. r²SCAN+rVV10 in our DFT code (PAW, 480 eV, dipole correction) relaxed up to 6 Å on each side of the interface, and the same atoms of each slab alone, for up to three pairs of endings. The values are those of the pair with the highest work of separation less the cost of its two cuts, which is the potential's less what the bare slabs gain in DFT. Band edges are those of the unstrained bulk crystals in HSE06, plus any spin–orbit shift, lined up by the atoms' potentials in each slab's middle, and followed to the interface along any field there. The spin–orbit shifts of SrMg₂Bi₂ are HSE06's own, on that build. They're how far the whole zone's edges move, against the mean potential, when the coupling is turned on. The spin–orbit shifts of NaYS₂ are from r²SCAN in VASP.", "check_against_measurements": {"summary": "The valence offsets were compared with published measurements on 103 pairs, whatever face was measured, and the conduction offsets on 40, many of them derived from measured gaps. They were 0.91 and 0.93 eV off (root mean square). Half of the valence offsets were within 0.38 eV, but 19 missed by over 1 eV, and the worst by 3.9 eV. Sorted afterwards, those with a face that is said to be made neutral by a partly filled plane, or with a warning of a field, did no better than predicting no change, and those with a gap of over 6 eV were about 1.2 eV off. The work and the dipole are unchecked. About a fifth of the library was added after this comparison: most of its magnets, ordered alloys and semimetals, every crystal of over 24 atoms, and those with Pr, Nd or a noble gas.", "properties": {"valence offset": {"bar": "missed, with a mean error in a change of 0.92 eV, against a bar of 0.35 and 1.76 for predicting no change", "least_change_taken_as_resolved": "0.95 eV"}, "conduction offset": {"bar": "missed, with a mean error in a change of 0.70 eV, against a bar of 0.35 and 1.42 for predicting no change", "least_change_taken_as_resolved": "0.95 eV"}}}, "known_limit": "Our DFT code often warns that a k-mesh, which is shifted off Γ, lacks the crystal's symmetry. For 107 bulk crystals with that warning, the HSE06 gaps were within 0.1 eV of VASP's. Its effect on the slabs is untested.", "warnings": ["Nothing tests how far the two crystals would react in time, or whether this interface could be grown. Other faces, endings or oxygen contents can give very different values."], "caution": "Some of these results are doubtful; see the notes after them.", "substrate": {"formula": "SrMg2Bi2", "space_group": "P-3m1", "lattice_lengths_A": [4.796, 4.796, 7.939], "face": "(0001)", "cells_in_the_ending": 1, "outer_planes_before_relaxing": "Mg, Bi at 1.0 Å, Sr at 3.0 Å", "on_the_relaxed_bare_face": "each element's outermost atom lies at a depth of 0.0 Å for Mg, 0.6 Å for Bi and 2.7 Å for Sr", "hse06_gap_eV": 0.48, "r2scan_rvv10_gap_without_spin_orbit_coupling_eV": 1.14, "spin_orbit_coupling_included": true, "bare_ionisation_energy_eV": 3.39, "bare_electron_affinity_eV": 2.91}, "film": {"formula": "NaYS2", "space_group": "R-3m", "lattice_lengths_A": [3.959, 3.959, 19.667], "face": "(0001)", "cells_in_the_ending": 2, "outer_planes_before_relaxing": "Na, S₂ at 1.8 Å", "on_the_relaxed_bare_face": "each element's outermost atom lies at a depth of 0.0 Å for Na, 1.3 Å for S and 2.7 Å for Y", "note": "The lattice lengths are the unstrained crystal's, and the bare levels the strained film's.", "hse06_gap_eV": 3.18, "r2scan_rvv10_gap_without_spin_orbit_coupling_eV": 2.63, "spin_orbit_coupling_included": true, "bare_ionisation_energy_eV": 4.4, "bare_electron_affinity_eV": 1.22}, "fit": "4 cells of NaYS₂(0001) on 3 of SrMg₂Bi₂(0001), with [11-20] along [1-100], in 59.8 Å² and 93 atoms; the film is strained by +4.9% and +4.9% in the plane and −3.7% along its normal", "values": {"valence_offset_eV": -3.06, "conduction_offset_eV": -0.36, "work_of_separation_J_per_m2": 0.46, "shortest_distance_across_A": 2.73, "interface_dipole_eV": -2.05, "alignment": "staggered (type II), with the lower conduction edge in NaYS₂ and the higher valence edge in SrMg₂Bi₂"}, "standard_errors": {}, "definitions": {"valence_offset_eV": "The film's valence edge less the substrate's.", "conduction_offset_eV": "The film's conduction edge less the substrate's.", "work_of_separation_J_per_m2": "The energy to part the interface into two relaxed slabs, with the film still strained.", "shortest_distance_across_A": "The shortest distance between an atom of the substrate and one of the film.", "interface_dipole_eV": "How far joining raises the film's levels against the substrate's, from where a common vacuum level puts them."}, "search": ["the learned potential PET-MAD, with D3's dispersion, relaxed 32 placings, and has a work of separation of 0.55 J/m² for this one", "SrMg₂Bi₂ ends, before relaxing and in one cell of its face, in Mg, Bi at 1.0 Å, Sr at 3.0 Å", "NaYS₂(0001) is made neutral by a partly filled outer plane, and ends, before relaxing and in 2 cells of its face, in Na, S₂ at 1.8 Å"], "other_endings": [], "bonding": "shortest distance across 2.73 Å (S–Mg, the film's atom first); contacts within 1.17 times their covalent radii and 0.7 Å of both atoms' shortest: S–Mg 3.3 per nm² at 2.73–2.83 Å, Na–Bi 5.0 per nm² at 3.02–3.58 Å, Na–Mg 6.7 per nm² at 3.03–3.33 Å", "structure": {"cell_A": [[0.0, 8.307, 0.0], [-7.194, -4.153, 0.0], [0.0, 0.0, 56.0]], "symbols": "Mg Bi Sr Bi Mg Mg Bi Sr Bi Mg Mg Bi Sr Bi Mg Mg Bi Sr Bi Mg Mg Bi Sr Bi Mg Mg Bi Sr Bi Mg Mg Bi Sr Bi Mg Mg Bi Sr Bi Mg Mg Bi Sr Bi Mg Na S S Y Y S S Na Na S S Y Y S S Na Na S S Y Y S S Na Na S S Y Y S S Na Na S S Y Y S S Na Na S S Y Y S S Na", "substrate_atoms": 45, "positions_from_the_learned_potential_A": [[-2.4, 1.39, 7.34], [-4.8, 2.77, 7.91], [-4.79, 0.0, 10.04], [-2.4, 1.38, 12.07], [-4.8, 2.77, 13.03], [-2.4, 1.38, 15.02], [-4.8, 2.77, 15.98], [-4.8, 0.0, 17.99], [-2.4, 1.38, 20.01], [-4.8, 2.77, 20.97], [-2.4, 1.38, 22.96], [-4.8, 2.77, 23.92], [-4.72, 0.02, 25.97], [-2.39, 1.32, 27.98], [-4.68, 2.6, 29.12], [-4.8, -2.77, 7.34], [-0.0, 2.77, 7.91], [-7.19, -4.15, 10.04], [-4.8, -2.77, 12.07], [-0.0, 2.77, 13.03], [-4.8, -2.77, 15.02], [-0.0, 2.77, 15.98], [0.0, 0.0, 17.99], [-4.8, -2.77, 20.01], [-0.0, 2.77, 20.97], [-4.8, -2.77, 22.96], [-0.0, 2.77, 23.92], [-7.18, 4.1, 25.92], [-4.74, 5.48, 28.11], [-0.01, 2.79, 28.05], [-0.0, 5.54, 7.34], [-2.4, -1.38, 7.91], [-2.39, 4.16, 10.04], [-0.0, 5.54, 12.07], [-2.4, 6.92, 13.03], [-0.0, 5.54, 15.02], [-2.4, 6.92, 15.98], [-2.4, 4.15, 17.99], [-0.0, 5.54, 20.01], [-2.4, 6.92, 20.97], [-0.0, 5.54, 22.96], [-2.4, 6.92, 23.92], [-2.49, 4.19, 25.96], [-0.06, 5.65, 27.97], [-2.51, -1.31, 29.34], [-6.73, 4.25, 48.66], [-4.4, 4.25, 47.3], [-0.72, 2.17, 47.39], [-2.01, 0.09, 45.96], [-5.54, -1.98, 45.86], [-6.81, 4.25, 44.48], [-3.14, 2.17, 44.49], [-0.77, 2.17, 42.74], [-4.37, 4.25, 42.74], [-5.57, -1.98, 41.02], [-1.97, 0.1, 41.02], [-3.17, 2.17, 39.58], [-6.77, 4.25, 39.58], [-0.77, 2.17, 38.15], [-4.37, 4.25, 38.15], [-1.97, 0.1, 36.43], [-5.57, -1.98, 36.43], [-6.78, 4.23, 34.63], [-3.19, 2.14, 34.65], [-4.34, 4.27, 33.21], [-0.8, 2.2, 33.29], [-2.03, -0.1, 31.71], [-5.64, -1.96, 31.9], [-6.94, -3.84, 30.26], [-6.73, 0.09, 48.66], [-4.4, 0.1, 47.3], [-0.72, 6.32, 47.39], [-2.01, 4.24, 45.96], [-5.54, 2.17, 45.86], [-6.81, 0.1, 44.48], [-3.14, 6.33, 44.49], [-0.77, 6.33, 42.74], [-4.37, 0.1, 42.74], [-5.57, 2.17, 41.02], [-1.97, 4.25, 41.02], [-3.17, 6.33, 39.58], [-6.77, 0.1, 39.58], [-0.77, 6.33, 38.15], [-4.37, 0.1, 38.15], [-1.97, 4.25, 36.43], [-5.57, 2.17, 36.43], [-6.75, 0.11, 34.65], [-3.17, 6.34, 34.69], [-4.34, 0.07, 33.23], [-0.82, 6.31, 33.28], [-1.97, 4.25, 31.86], [-5.46, 2.27, 31.67], [-6.75, 0.16, 30.61]], "relaxed_positions_A": [[-2.4, 1.39, 7.34], [-4.8, 2.77, 7.91], [-4.79, 0.0, 10.04], [-2.4, 1.38, 12.07], [-4.8, 2.77, 13.03], [-2.4, 1.38, 15.02], [-4.8, 2.77, 15.98], [-4.8, 0.0, 17.99], [-2.4, 1.38, 20.01], [-4.8, 2.77, 20.97], [-2.4, 1.38, 22.96], [-4.8, 2.77, 23.92], [-4.71, 0.03, 25.94], [-2.38, 1.32, 28.0], [-4.67, 2.61, 29.14], [-4.8, -2.77, 7.34], [-0.0, 2.77, 7.91], [-7.19, -4.15, 10.04], [-4.8, -2.77, 12.07], [0.0, 2.77, 13.03], [-4.8, -2.77, 15.02], [0.0, 2.77, 15.98], [0.0, 0.0, 17.99], [-4.8, -2.77, 20.01], [0.0, 2.77, 20.97], [-4.8, -2.77, 22.96], [0.0, 2.77, 23.92], [-7.18, 4.1, 25.89], [-4.74, 5.48, 28.11], [0.0, 2.79, 28.02], [-0.0, 5.54, 7.34], [-2.4, -1.38, 7.91], [-2.39, 4.16, 10.04], [0.0, 5.54, 12.07], [-2.4, 6.92, 13.03], [0.0, 5.54, 15.02], [-2.4, 6.92, 15.98], [-2.4, 4.15, 17.99], [0.0, 5.54, 20.01], [-2.4, 6.92, 20.97], [0.0, 5.54, 22.96], [-2.4, 6.92, 23.92], [-2.48, 4.19, 25.93], [-0.05, 5.66, 27.97], [-2.49, -1.34, 29.29], [-6.74, 4.24, 48.68], [-4.42, 4.24, 47.32], [-0.73, 2.16, 47.41], [-2.02, 0.08, 45.98], [-5.55, -1.99, 45.87], [-6.82, 4.24, 44.5], [-3.15, 2.16, 44.5], [-0.78, 2.16, 42.76], [-4.38, 4.24, 42.76], [-5.58, -1.99, 41.04], [-1.98, 0.08, 41.04], [-3.18, 2.16, 39.6], [-6.78, 4.24, 39.6], [-0.78, 2.16, 38.17], [-4.38, 4.24, 38.17], [-1.98, 0.09, 36.44], [-5.58, -1.99, 36.44], [-6.78, 4.22, 34.69], [-3.21, 2.14, 34.7], [-4.35, 4.27, 33.24], [-0.82, 2.18, 33.31], [-2.02, -0.07, 31.77], [-5.64, -1.97, 31.93], [-6.97, -3.82, 30.24], [-6.74, 0.08, 48.68], [-4.42, 0.08, 47.32], [-0.73, 6.31, 47.41], [-2.02, 4.23, 45.98], [-5.55, 2.16, 45.87], [-6.82, 0.09, 44.5], [-3.15, 6.32, 44.5], [-0.78, 6.32, 42.76], [-4.38, 0.09, 42.76], [-5.58, 2.16, 41.04], [-1.98, 4.24, 41.04], [-3.18, 6.32, 39.6], [-6.78, 0.09, 39.6], [-0.78, 6.32, 38.17], [-4.38, 0.09, 38.17], [-1.98, 4.24, 36.44], [-5.58, 2.16, 36.44], [-6.76, 0.1, 34.7], [-3.18, 6.33, 34.73], [-4.35, 0.07, 33.26], [-0.82, 6.31, 33.3], [-1.97, 4.25, 31.91], [-5.49, 2.25, 31.72], [-6.77, 0.14, 30.62]], "largest_force_eV_per_A": 0.038}, "notes_on_the_results": {"warnings": ["In the slab of NaYS₂, the elements' potentials have shifted from the bulk's by amounts that differ by 0.42 eV, and their mean places its edges.", "NaYS₂'s bare levels, and so the dipole, are those of its partly filled plane, and may be far from a real surface's. So may the line-up, where the crystals hardly bond.", "The comparison with measurements had no search of the whole zone, and took every spin–orbit shift from r²SCAN, so it doesn't test how the edges of SrMg₂Bi₂ are found here."]}, "run_times": ["structure search with the learned potential PET-MAD and D3 (93 atoms): 133 s on 16 vCPUs (AMD EPYC).", "r²SCAN+rVV10 potentials and edges of a bulk crystal in our DFT code, 2 runs (4 to 5 atoms): 5 to 6 s each on 16 vCPUs (AMD EPYC).", "HSE06 band edges of a bulk crystal in our DFT code, 2 runs (4 to 5 atoms): 6 to 10 s each on 16 vCPUs (AMD EPYC).", "r²SCAN+rVV10 relaxation of a slab in our DFT code, 3 runs (45 to 93 atoms): 35 to 106 s each on 16 vCPUs (AMD EPYC).", "r²SCAN+rVV10 single point of a slab in our DFT code, 3 runs (45 to 93 atoms): 50 to 174 s each on 16 vCPUs (AMD EPYC, Intel Xeon).", "HSE06 band edges of SrMg₂Bi₂, at listed points and over the zone, in our DFT code (5 atoms): 22 s on 16 vCPUs (Intel Xeon).", "HSE06 band edges of SrMg₂Bi₂ over the zone, without and with spin–orbit coupling, each started from r²SCAN, in our DFT code (5 atoms): 219 s on 16 vCPUs (Intel Xeon).", "HSE06 band edges of NaYS₂, at listed points and over the zone, in our DFT code (4 atoms): 10 s on 16 vCPUs (AMD EPYC)."]}